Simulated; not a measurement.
{"series": "The ideal strength of zinc-blende BAs in tension along [1 1 1], by pressure", "what_changes": "the hydrostatic pressure", "about": "These values are gathered from the members' own records, and the series may have further members that aren't given here. A pair of members is compared in the methods that have both. The methods disagree on it if two put it in opposite orders, each by more than any stated margin, and it's otherwise too close to tell if one is within that margin. Signs are counted likewise. A percentage is null where the mean size is within the margin. Agreement between methods doesn't show that they're right.", "quantities": [{"quantity": "the peak stress, in GPa", "methods_and_checks": [{"for": ["-2 GPa", "4 GPa", "8 GPa"], "about": "The ideal strength is the first peak of the true stress against the engineering strain, along a path that keeps the cell's periodicity and the symmetry that the load leaves. It is an upper bound for a crystal with no defects, and real ones usually fail far below it. Each functional followed its own path in VASP 6.6.1 (a patched build), but any value of HSE06's is an estimate from a single point. Values of this sort haven't been checked against measurements."}, {"for": ["0 GPa"], "about": "The ideal strength is the first peak of the true stress against the engineering strain, along a path that keeps the cell's periodicity and the symmetry that the load leaves. It is an upper bound for a crystal with no defects, and real ones usually fail far below it. Each functional followed its own path in VASP 6.6.1 (a patched build), but any value of HSE06's is an estimate from a single point. On the cases calculated so far, the main method missed its check against published measurements, most of them taken from abstracts or at second hand: the limit in tension should be at least the strength of the best whiskers, nanowires and sheets, and was 2.4 times that at the median of 31 axes. But it was over 10% below in 5, mostly fcc metals along [1 1 0], whose measurements are themselves doubtful. Over all, the order was right in 84% of the pairs whose measurements differ by over 30%."}], "members": [{"member": "-2 GPa", "r2SCAN": 26.0, "PBEsol": 27.0, "RPBE": 22.5, "HSE06": 28.5}, {"member": "0 GPa", "r2SCAN": 28.2, "PBEsol": 29.3, "RPBE": 24.8, "HSE06": 30.8}, {"member": "4 GPa", "r2SCAN": 32.7, "PBEsol": 33.9, "RPBE": 29.2, "HSE06": 35.2}, {"member": "8 GPa", "r2SCAN": 37.2, "PBEsol": 38.5, "RPBE": 33.8, "HSE06": 40.2}], "agreement": {"margin": 0.2, "all methods": {"on_each_member's_sign": {"agree": 4, "disagree": 0}, "on_each_pair's_order": {"agree": 6, "disagree": 0}}, "PBEsol against r2SCAN": {"on_each_member's_sign": {"agree": 4, "disagree": 0}, "on_each_pair's_order": {"agree": 6, "disagree": 0}, "mean_difference": 1.15, "mean_absolute_difference_as_percent_of_the_mean_size": 3.7, "mean_absolute_difference_in_changes_between_members_as_percent_of_their_mean_size": 2.6}, "RPBE against r2SCAN": {"on_each_member's_sign": {"agree": 4, "disagree": 0}, "on_each_pair's_order": {"agree": 6, "disagree": 0}, "mean_difference": -3.45, "mean_absolute_difference_as_percent_of_the_mean_size": 11.1, "mean_absolute_difference_in_changes_between_members_as_percent_of_their_mean_size": 1.0}, "HSE06 against r2SCAN": {"on_each_member's_sign": {"agree": 4, "disagree": 0}, "on_each_pair's_order": {"agree": 6, "disagree": 0}, "mean_difference": 2.65, "mean_absolute_difference_as_percent_of_the_mean_size": 8.5, "mean_absolute_difference_in_changes_between_members_as_percent_of_their_mean_size": 4.2}}}, {"quantity": "the strain at the peak, in per cent", "methods_and_checks": [{"for": ["-2 GPa", "4 GPa", "8 GPa"], "about": "The ideal strength is the first peak of the true stress against the engineering strain, along a path that keeps the cell's periodicity and the symmetry that the load leaves. It is an upper bound for a crystal with no defects, and real ones usually fail far below it. Each functional followed its own path in VASP 6.6.1 (a patched build), but any value of HSE06's is an estimate from a single point. Values of this sort haven't been checked against measurements."}, {"for": ["0 GPa"], "about": "The ideal strength is the first peak of the true stress against the engineering strain, along a path that keeps the cell's periodicity and the symmetry that the load leaves. It is an upper bound for a crystal with no defects, and real ones usually fail far below it. Each functional followed its own path in VASP 6.6.1 (a patched build), but any value of HSE06's is an estimate from a single point. On the cases calculated so far, the main method missed its check against published measurements, most of them taken from abstracts or at second hand: the limit in tension should be at least the strength of the best whiskers, nanowires and sheets, and was 2.4 times that at the median of 31 axes. But it was over 10% below in 5, mostly fcc metals along [1 1 0], whose measurements are themselves doubtful. Over all, the order was right in 84% of the pairs whose measurements differ by over 30%."}], "members": [{"member": "-2 GPa", "r2SCAN": 14.1, "PBEsol": 15.0, "RPBE": 13.8}, {"member": "0 GPa", "r2SCAN": 15.0, "PBEsol": 15.0, "RPBE": 14.3}, {"member": "4 GPa", "r2SCAN": 15.0, "PBEsol": 16.6, "RPBE": 15.0}, {"member": "8 GPa", "r2SCAN": 17.5, "PBEsol": 17.5, "RPBE": 16.6}], "agreement": {"margin": 2.0, "all methods": {"on_each_member's_sign": {"agree": 4, "disagree": 0}, "on_each_pair's_order": {"agree": 2, "disagree": 0, "too_close_to_tell": 4}}, "PBEsol against r2SCAN": {"on_each_member's_sign": {"agree": 4, "disagree": 0}, "on_each_pair's_order": {"agree": 2, "disagree": 0, "too_close_to_tell": 4}, "mean_difference": 0.625, "mean_absolute_difference_as_percent_of_the_mean_size": 4.1, "mean_absolute_difference_in_changes_between_members_as_percent_of_their_mean_size": null}, "RPBE against r2SCAN": {"on_each_member's_sign": {"agree": 4, "disagree": 0}, "on_each_pair's_order": {"agree": 2, "disagree": 0, "too_close_to_tell": 4}, "mean_difference": -0.475, "mean_absolute_difference_as_percent_of_the_mean_size": 3.1, "mean_absolute_difference_in_changes_between_members_as_percent_of_their_mean_size": null}}}]}